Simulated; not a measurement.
{"series": "Reactions of NbCl5 in the gas: insertion at Nb–Cl", "what_changes": "the other molecule", "about": "These values are gathered from the members' own records, and the series may have further members that aren't given here. A pair of members is compared in the methods that have both. The methods disagree on it if two put it in opposite orders, each by more than any stated margin, and it's otherwise too close to tell if one is within that margin. Signs are counted likewise. A percentage is null where the mean size is within the margin. Agreement between methods doesn't show that they're right.", "quantities": [{"quantity": "the reaction's enthalpy at 298 K, in kJ/mol", "methods_and_checks": ["Single points in def2-TZVPD in PySCF, on ωB97X-D3(BJ) structures (or in a few cases ωB97X-V's) that the learned potential OrbMol-v2 proposed, with harmonic thermal terms. Each is one reaction of free molecules in the gas, which was listed by rule, and the pair may react faster in another way. Against measurements on small molecules, ωB97M-V missed three of our five marks. Its reaction enthalpies are off by 7 kJ/mol on average (8%) in 27 cases with no transition metal, which passed, and by 20 (24%) in 14 with one, which missed. Its 16 rates of abstraction are off threefold on average, which passed. Its 12 other rates are off twentyfold, and their changes between like cases by 106%, which missed. The worst are its only two of transition metals: Ti(NMe2)4 with NH3 is ten million times too slow, for no known reason, and Fe(CO)4 with H2, which changes spin, 20,000 times too fast. Its 20 activation energies are off by 7 kJ/mol (42%), which missed. In that order CCSD(T), which lacks that Ti case, is off by 6%, 16%, elevenfold, eightfold and 21%. Four more cases have no calculated rate. Nearly all the rates are of silanes and germanes, and none is of Mo, W, Ru, Rh or Ir, nor of an exchange between centres, a silylation, an addition to an oxo or a transfer of O."], "members": [{"member": "NbCl5 + SiCl2 → Nb(SiCl3)Cl4", "note": "Its own record has doubts.", "ωB97M-V": -135.0, "PW6B95-D3(BJ)": -139.2, "PBE0-D3(BJ)": -149.5, "r²SCAN-D4": -138.4}, {"member": "NbCl5 + SiF2 → Nb(SiClF2)Cl4", "note": "Its own record has doubts.", "ωB97M-V": -131.3, "PW6B95-D3(BJ)": -134.6, "PBE0-D3(BJ)": -147.3, "r²SCAN-D4": -143.8}, {"member": "NbCl5 + SiH2 → Nb(SiH2Cl)Cl4", "note": "Its own record has doubts.", "ωB97M-V": -227.8, "PW6B95-D3(BJ)": -234.7, "PBE0-D3(BJ)": -239.9, "r²SCAN-D4": -230.7}, {"member": "NbCl5 + SiHCl → Nb(SiHCl2)Cl4", "note": "Its own record has doubts.", "ωB97M-V": -192.6, "PW6B95-D3(BJ)": -198.0, "PBE0-D3(BJ)": -205.6, "r²SCAN-D4": -195.9}], "agreement": {"margin": 4.0, "all methods": {"on_each_member's_sign": {"agree": 4, "disagree": 0}, "on_each_pair's_order": {"agree": 5, "disagree": 1}}, "PW6B95-D3(BJ) against ωB97M-V": {"on_each_member's_sign": {"agree": 4, "disagree": 0}, "on_each_pair's_order": {"agree": 5, "disagree": 0, "too_close_to_tell": 1}, "mean_difference": -4.95, "mean_absolute_difference_as_percent_of_the_mean_size": 2.9, "mean_absolute_difference_in_changes_between_members_as_percent_of_their_mean_size": 3.5}, "PBE0-D3(BJ) against ωB97M-V": {"on_each_member's_sign": {"agree": 4, "disagree": 0}, "on_each_pair's_order": {"agree": 5, "disagree": 0, "too_close_to_tell": 1}, "mean_difference": -13.9, "mean_absolute_difference_as_percent_of_the_mean_size": 8.1, "mean_absolute_difference_in_changes_between_members_as_percent_of_their_mean_size": 3.8}, "r²SCAN-D4 against ωB97M-V": {"on_each_member's_sign": {"agree": 4, "disagree": 0}, "on_each_pair's_order": {"agree": 5, "disagree": 0, "too_close_to_tell": 1}, "mean_difference": -5.52, "mean_absolute_difference_as_percent_of_the_mean_size": 3.2, "mean_absolute_difference_in_changes_between_members_as_percent_of_their_mean_size": 8.3}}}]}